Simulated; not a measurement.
{"series": "Clusters of 6 atoms on Mo(110)", "what_changes": "the metal", "about": "These values are gathered from the members' own records, and the series may have further members that aren't given here. A pair of members is compared in the methods that have both. The methods disagree on it if two put it in opposite orders, each by more than any stated margin, and it's otherwise too close to tell if one is within that margin. Signs are counted likewise. A percentage is null where the mean size is within the margin. Agreement between methods doesn't show that they're right.", "quantities": [{"quantity": "heaped less flat, for the whole cluster (positive if flat is lower), in eV", "methods_and_checks": ["Slab DFT in our DFT code, on the lowest flat and heaped clusters that a search with learned potentials and DFT found. Each semilocal method relaxed those, and any hybrid's or VASP's values are single points. A positive binding is a gain. One that breaks or much stretches a bond of the slab counts as reacted, and is used only where no other was found, or where most clusters react. A cluster is heaped if an atom sits on top of others, or stands over 1.2 Å above one and clearly further from the slab, so an upright one counts. Any other is called flat, and can be tilted, puckered or even three-dimensional. Either may be a saddle. This method missed our own marks against measurements. In r²SCAN+rVV10, dimers' binding on metals had a median error of 47% (0.09 eV; always guessing the measured median gives 34%), too strong in 6 of 14, with the right sign in 10 of 11 changes over 0.1 eV. Lone atoms' binding, nearly all on metals, had a median error of 26% (0.53 eV; always guessing the measured median gives 15%), too strong in 21 of 26, with the right sign in 48 of 62 changes over 0.1 eV. Whether the flat cluster of six is the lower gave the observed wetting in 50 of 59 pairs, and wrongly said 'wets' in 9 and 'does not wet' in 0, while guessing that metals alone are wetted gets 50. No nitride, silica or passivated face was among these. The search can miss a form's lowest cluster, and the slab, its mesh or a sheet's cell can be too small. A search of twice the effort from another seed, on 25 random pairs whose surface mostly stays intact, ended over 0.1 eV lower for 8 of 129 structures and as much higher for 1 (by at most 1.2 eV, or 11% of that one's binding against free atoms). It found 6 forms that the first hadn't, and missed 3. With a denser mesh (and a metal one layer thicker) or a wider sheet, the binding per atom of 12 clusters of four against free atoms moved by at most 0.09 eV (2%). Heaped less flat moved by at most 0.11 eV (10% of its mean size), but for one case whose new search missed the lowest heap, by 2.0 eV."], "members": [{"member": "Ag", "r²SCAN+rVV10": 0.97, "RPBE": 0.75, "PBEsol": 0.98}, {"member": "Al", "r²SCAN+rVV10": 1.15, "RPBE": 0.92, "PBEsol": 1.14}, {"member": "Au", "note": "Its own record lists doubts.", "r²SCAN+rVV10": 0.94, "RPBE": 0.71, "PBEsol": 0.98}, {"member": "Bi", "note": "Its own record lists doubts.", "r²SCAN+rVV10": 4.9, "RPBE": 4.14, "PBEsol": 4.58}, {"member": "Co", "note": "Its own record lists doubts.", "r²SCAN+rVV10": 1.04, "RPBE": 0.71}, {"member": "Cu", "r²SCAN+rVV10": 1.05, "RPBE": 0.86, "PBEsol": 1.03}, {"member": "Fe", "r²SCAN+rVV10": 1.11, "RPBE": 1.04}, {"member": "In", "note": "Its own record lists doubts.", "r²SCAN+rVV10": 1.08, "RPBE": 0.79, "PBEsol": 1.05}, {"member": "Ir", "r²SCAN+rVV10": 2.93, "RPBE": 2.79, "PBEsol": 2.75}, {"member": "Mg", "note": "Its own record lists doubts.", "r²SCAN+rVV10": 1.53, "RPBE": 1.2, "PBEsol": 1.44}, {"member": "Mn", "r²SCAN+rVV10": 1.41, "RPBE": 1.1, "PBEsol": 1.07}, {"member": "Mo", "r²SCAN+rVV10": 2.0, "RPBE": 1.8, "PBEsol": 2.0}, {"member": "Nb", "note": "Its own record lists doubts.", "r²SCAN+rVV10": 1.63, "RPBE": 1.47, "PBEsol": 1.62}, {"member": "Ni", "r²SCAN+rVV10": 1.24, "RPBE": 1.17}, {"member": "Pd", "note": "Its own record lists doubts.", "r²SCAN+rVV10": 1.74, "RPBE": 1.68, "PBEsol": 1.69}, {"member": "Pt", "note": "Its own record lists doubts.", "r²SCAN+rVV10": 2.49, "RPBE": 2.32, "PBEsol": 2.37}, {"member": "Re", "r²SCAN+rVV10": 1.08, "RPBE": 0.74, "PBEsol": 0.96}, {"member": "Rh", "r²SCAN+rVV10": 2.91, "RPBE": 2.79, "PBEsol": 2.73}, {"member": "Ru", "r²SCAN+rVV10": 1.74, "RPBE": 1.76, "PBEsol": 1.55}, {"member": "Sb", "note": "Its own record lists doubts.", "r²SCAN+rVV10": 4.39, "RPBE": 3.84, "PBEsol": 4.19}, {"member": "Sn", "note": "Its own record lists doubts.", "r²SCAN+rVV10": 1.22, "RPBE": 1.05, "PBEsol": 1.19}, {"member": "Ta", "r²SCAN+rVV10": 1.29, "RPBE": 1.13, "PBEsol": 1.31}, {"member": "Ti", "r²SCAN+rVV10": 1.88, "RPBE": 1.81, "PBEsol": 1.88}, {"member": "W", "r²SCAN+rVV10": 2.05, "RPBE": 1.75, "PBEsol": 2.04}, {"member": "Zn", "r²SCAN+rVV10": 1.01, "RPBE": 0.8, "PBEsol": 0.95}], "agreement": {"margin": 0.05, "RPBE against r²SCAN+rVV10": {"on_each_member's_sign": {"agree": 25, "disagree": 0}, "on_each_pair's_order": {"agree": 265, "disagree": 3, "too_close_to_tell": 32}, "mean_difference": -0.226, "mean_absolute_difference_as_percent_of_the_mean_size": 12.7, "mean_absolute_difference_in_changes_between_members_as_percent_of_their_mean_size": 16.5}, "PBEsol against r²SCAN+rVV10": {"on_each_member's_sign": {"agree": 22, "disagree": 0}, "on_each_pair's_order": {"agree": 209, "disagree": 4, "too_close_to_tell": 18}, "mean_difference": -0.0859, "mean_absolute_difference_as_percent_of_the_mean_size": 4.9, "mean_absolute_difference_in_changes_between_members_as_percent_of_their_mean_size": 10.8}}}, {"quantity": "binding per atom, against lone adatoms, in eV", "methods_and_checks": ["Slab DFT in our DFT code, on the lowest flat and heaped clusters that a search with learned potentials and DFT found. Each semilocal method relaxed those, and any hybrid's or VASP's values are single points. A positive binding is a gain. One that breaks or much stretches a bond of the slab counts as reacted, and is used only where no other was found, or where most clusters react. A cluster is heaped if an atom sits on top of others, or stands over 1.2 Å above one and clearly further from the slab, so an upright one counts. Any other is called flat, and can be tilted, puckered or even three-dimensional. Either may be a saddle. This method missed our own marks against measurements. In r²SCAN+rVV10, dimers' binding on metals had a median error of 47% (0.09 eV; always guessing the measured median gives 34%), too strong in 6 of 14, with the right sign in 10 of 11 changes over 0.1 eV. Lone atoms' binding, nearly all on metals, had a median error of 26% (0.53 eV; always guessing the measured median gives 15%), too strong in 21 of 26, with the right sign in 48 of 62 changes over 0.1 eV. Whether the flat cluster of six is the lower gave the observed wetting in 50 of 59 pairs, and wrongly said 'wets' in 9 and 'does not wet' in 0, while guessing that metals alone are wetted gets 50. No nitride, silica or passivated face was among these. The search can miss a form's lowest cluster, and the slab, its mesh or a sheet's cell can be too small. A search of twice the effort from another seed, on 25 random pairs whose surface mostly stays intact, ended over 0.1 eV lower for 8 of 129 structures and as much higher for 1 (by at most 1.2 eV, or 11% of that one's binding against free atoms). It found 6 forms that the first hadn't, and missed 3. With a denser mesh (and a metal one layer thicker) or a wider sheet, the binding per atom of 12 clusters of four against free atoms moved by at most 0.09 eV (2%). Heaped less flat moved by at most 0.11 eV (10% of its mean size), but for one case whose new search missed the lowest heap, by 2.0 eV."], "members": [{"member": "Ag", "r²SCAN+rVV10": 0.19, "RPBE": 0.06, "PBEsol": 0.2}, {"member": "Al", "r²SCAN+rVV10": 0.34, "RPBE": 0.3, "PBEsol": 0.33}, {"member": "Au", "note": "Its own record lists doubts.", "r²SCAN+rVV10": 0.11, "RPBE": -0.04, "PBEsol": 0.13}, {"member": "Bi", "note": "Its own record lists doubts.", "r²SCAN+rVV10": -0.08, "RPBE": -0.1, "PBEsol": -0.05}, {"member": "Co", "note": "Its own record lists doubts.", "r²SCAN+rVV10": 0.36, "RPBE": 0.17}, {"member": "Cu", "r²SCAN+rVV10": 0.33, "RPBE": 0.2, "PBEsol": 0.32}, {"member": "Fe", "r²SCAN+rVV10": 0.34, "RPBE": 0.3}, {"member": "In", "note": "Its own record lists doubts.", "r²SCAN+rVV10": 0.24, "RPBE": 0.14, "PBEsol": 0.23}, {"member": "Ir", "r²SCAN+rVV10": 0.26, "RPBE": 0.17, "PBEsol": 0.3}, {"member": "Mg", "note": "Its own record lists doubts.", "r²SCAN+rVV10": 0.13, "RPBE": 0.13, "PBEsol": 0.12}, {"member": "Mn", "r²SCAN+rVV10": 0.3, "RPBE": 0.3, "PBEsol": 0.44}, {"member": "Mo", "r²SCAN+rVV10": 0.48, "RPBE": 0.41, "PBEsol": 0.55}, {"member": "Nb", "note": "Its own record lists doubts.", "r²SCAN+rVV10": 0.59, "RPBE": 0.55, "PBEsol": 0.66}, {"member": "Ni", "r²SCAN+rVV10": 0.31, "RPBE": 0.21}, {"member": "Pd", "note": "Its own record lists doubts.", "r²SCAN+rVV10": 0.16, "RPBE": 0.07, "PBEsol": 0.17}, {"member": "Pt", "note": "Its own record lists doubts.", "r²SCAN+rVV10": 0.2, "RPBE": 0.09, "PBEsol": 0.23}, {"member": "Re", "r²SCAN+rVV10": 0.45, "RPBE": 0.32, "PBEsol": 0.47}, {"member": "Rh", "r²SCAN+rVV10": 0.18, "RPBE": 0.11, "PBEsol": 0.21}, {"member": "Ru", "r²SCAN+rVV10": 0.08, "RPBE": 0.04, "PBEsol": 0.12}, {"member": "Sb", "note": "Its own record lists doubts.", "r²SCAN+rVV10": -0.19, "RPBE": -0.19, "PBEsol": -0.14}, {"member": "Sn", "note": "Its own record lists doubts.", "r²SCAN+rVV10": 0.07, "RPBE": 0.04, "PBEsol": 0.1}, {"member": "Ta", "r²SCAN+rVV10": 0.73, "RPBE": 0.64, "PBEsol": 0.76}, {"member": "Ti", "r²SCAN+rVV10": 0.29, "RPBE": 0.35, "PBEsol": 0.44}, {"member": "W", "r²SCAN+rVV10": 0.71, "RPBE": 0.6, "PBEsol": 0.74}, {"member": "Zn", "r²SCAN+rVV10": 0.26, "RPBE": 0.14, "PBEsol": 0.24}], "agreement": {"margin": 0.04, "RPBE against r²SCAN+rVV10": {"on_each_member's_sign": {"agree": 22, "disagree": 0, "too_close_to_tell": 3}, "on_each_pair's_order": {"agree": 236, "disagree": 5, "too_close_to_tell": 59}, "mean_difference": -0.0732, "mean_absolute_difference_as_percent_of_the_mean_size": 26.4, "mean_absolute_difference_in_changes_between_members_as_percent_of_their_mean_size": 27.6}, "PBEsol against r²SCAN+rVV10": {"on_each_member's_sign": {"agree": 22, "disagree": 0}, "on_each_pair's_order": {"agree": 192, "disagree": 1, "too_close_to_tell": 38}, "mean_difference": 0.0336, "mean_absolute_difference_as_percent_of_the_mean_size": 13.5, "mean_absolute_difference_in_changes_between_members_as_percent_of_their_mean_size": 17.8}}}, {"quantity": "energy per atom over the bulk metal, in eV", "methods_and_checks": ["Slab DFT in our DFT code, on the lowest flat and heaped clusters that a search with learned potentials and DFT found. Each semilocal method relaxed those, and any hybrid's or VASP's values are single points. A positive binding is a gain. One that breaks or much stretches a bond of the slab counts as reacted, and is used only where no other was found, or where most clusters react. A cluster is heaped if an atom sits on top of others, or stands over 1.2 Å above one and clearly further from the slab, so an upright one counts. Any other is called flat, and can be tilted, puckered or even three-dimensional. Either may be a saddle. This method missed our own marks against measurements. In r²SCAN+rVV10, dimers' binding on metals had a median error of 47% (0.09 eV; always guessing the measured median gives 34%), too strong in 6 of 14, with the right sign in 10 of 11 changes over 0.1 eV. Lone atoms' binding, nearly all on metals, had a median error of 26% (0.53 eV; always guessing the measured median gives 15%), too strong in 21 of 26, with the right sign in 48 of 62 changes over 0.1 eV. Whether the flat cluster of six is the lower gave the observed wetting in 50 of 59 pairs, and wrongly said 'wets' in 9 and 'does not wet' in 0, while guessing that metals alone are wetted gets 50. No nitride, silica or passivated face was among these. The search can miss a form's lowest cluster, and the slab, its mesh or a sheet's cell can be too small. A search of twice the effort from another seed, on 25 random pairs whose surface mostly stays intact, ended over 0.1 eV lower for 8 of 129 structures and as much higher for 1 (by at most 1.2 eV, or 11% of that one's binding against free atoms). It found 6 forms that the first hadn't, and missed 3. With a denser mesh (and a metal one layer thicker) or a wider sheet, the binding per atom of 12 clusters of four against free atoms moved by at most 0.09 eV (2%). Heaped less flat moved by at most 0.11 eV (10% of its mean size), but for one case whose new search missed the lowest heap, by 2.0 eV."], "members": [{"member": "Ag", "r²SCAN+rVV10": -0.09, "RPBE": -0.3, "PBEsol": -0.16}, {"member": "Al", "r²SCAN+rVV10": -0.81, "RPBE": -0.68, "PBEsol": -0.74}, {"member": "Au", "note": "Its own record lists doubts.", "r²SCAN+rVV10": -0.43, "RPBE": -0.65, "PBEsol": -0.47}, {"member": "Co", "note": "Its own record lists doubts.", "r²SCAN+rVV10": 0.31, "RPBE": 0.23}, {"member": "Cu", "r²SCAN+rVV10": 0.05, "RPBE": -0.11, "PBEsol": 0.02}, {"member": "Fe", "r²SCAN+rVV10": 0.32, "RPBE": 0.2}, {"member": "Ir", "r²SCAN+rVV10": -0.1, "RPBE": -0.33, "PBEsol": -0.06}, {"member": "Mg", "note": "Its own record lists doubts.", "r²SCAN+rVV10": -0.63, "RPBE": -0.49, "PBEsol": -0.62}, {"member": "Mo", "r²SCAN+rVV10": 0.65, "RPBE": 0.53, "PBEsol": 0.65}, {"member": "Nb", "note": "Its own record lists doubts.", "r²SCAN+rVV10": 0.16, "RPBE": 0.14, "PBEsol": 0.2}, {"member": "Ni", "r²SCAN+rVV10": 0.05, "RPBE": -0.17}, {"member": "Pd", "note": "Its own record lists doubts.", "r²SCAN+rVV10": -0.53, "RPBE": -0.74, "PBEsol": -0.55}, {"member": "Pt", "note": "Its own record lists doubts.", "r²SCAN+rVV10": -0.76, "RPBE": -0.96, "PBEsol": -0.72}, {"member": "Re", "r²SCAN+rVV10": 1.01, "RPBE": 0.85, "PBEsol": 1.02}, {"member": "Rh", "r²SCAN+rVV10": -0.38, "RPBE": -0.57, "PBEsol": -0.32}, {"member": "Ru", "r²SCAN+rVV10": 0.38, "RPBE": 0.17, "PBEsol": 0.45}, {"member": "Ta", "r²SCAN+rVV10": 0.5, "RPBE": 0.42, "PBEsol": 0.46}, {"member": "Ti", "r²SCAN+rVV10": -0.26, "RPBE": -0.22, "PBEsol": -0.26}, {"member": "W", "r²SCAN+rVV10": 1.14, "RPBE": 0.96, "PBEsol": 1.06}, {"member": "Zn", "r²SCAN+rVV10": -0.49, "RPBE": -0.53, "PBEsol": -0.48}], "agreement": {"margin": 0.04, "RPBE against r²SCAN+rVV10": {"on_each_member's_sign": {"agree": 18, "disagree": 2}, "on_each_pair's_order": {"agree": 172, "disagree": 9, "too_close_to_tell": 9}, "mean_difference": -0.117, "mean_absolute_difference_as_percent_of_the_mean_size": 32.7, "mean_absolute_difference_in_changes_between_members_as_percent_of_their_mean_size": 19.2}, "PBEsol against r²SCAN+rVV10": {"on_each_member's_sign": {"agree": 16, "disagree": 0, "too_close_to_tell": 1}, "on_each_pair's_order": {"agree": 130, "disagree": 0, "too_close_to_tell": 6}, "mean_difference": 0.00412, "mean_absolute_difference_as_percent_of_the_mean_size": 7.5, "mean_absolute_difference_in_changes_between_members_as_percent_of_their_mean_size": 7.8}}}]}